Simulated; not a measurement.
{"property": "local vibrational modes of a defect", "host": "wurtzite AlN", "formula": "AlN", "defect": "Zr on a site of Al paired with an interstitial N", "symbol": "Zr_Al–N_i", "charge": "+1", "space_group_of_the_host": "P6_3mc", "series": ["Local modes of an interstitial N paired with another defect, in wurtzite AlN", "Local modes of Zr_Al–N_i in wurtzite AlN, by charge", "Local modes of Zr_Al–N_i(+1) across hosts"], "method": "Every value is calculated by DFT, and not measured, in the plane-wave PAW program VASP 6.6.1, and is in the meta-GGA r²SCAN unless it's under another method's name. The cell has 72 sites, on the lattice of r²SCAN in our DFT code, with one mean-value k-point, a cutoff of 500 eV and the PAW files Al, N_GW_new and Zr_sv_GW. Its charge has a uniform background, and its forces no correction for that. Each run began with a rough one in PBEsol, from neutral atoms, whose mismatch in charge can set off a BRMIX warning there. The form and spin that it starts from were the lowest at this charge in HSE06, in a search of many sites, shapes and spins in our DFT code, on an earlier build, in which this charge is stable for some Fermi levels. That leaves out states whose carrier spreads into the host's bands. Such a search misses a lower form in about 4% of cases. r²SCAN relaxed that start, and moved the light atom (N#1) by ±0.02 Å along three axes. The other force constants began as the perfect supercell's in r²SCAN, with guessed springs for new bonds. Those that a local mode needs were then calculated, by further moves along it, until at least 95% of it lay along calculated moves. That analysis is by our own code. To compare methods, the screened hybrid HSE06 and the GGAs PBEsol and RPBE were each set to relax the defect in that cell, and to move it there along the highest of those modes, up to three (only the highest of a degenerate set), allowing for a small change in their shape. All keep that one lattice. Each method's own would change its values. There is no dispersion term, spin–orbit coupling, temperature or zero-point expansion of the lattice.", "lab_check": "For modes of heavier atoms, r²SCAN passed a check against 45 measured lines in semiconductors, with none in an oxide. It found no mode for one. Its harmonic values of the rest were 2.0% off on average and 9% at worst, and its changes between defects in one host were 8% off, with the right sign in 269 of the 270 that were over 3%. HSE06 was about 2% off, and PBEsol and RPBE 3 to 4% too low. Over both H and heavier atoms, 45 isotope shifts were 4.6% off. Most of the measured lines were read in abstracts, reviews and tables, and no mode in a gap of the host's bands was among them.", "known_error": "In 95 defects in oxides, nitrides and other crystals with wide gaps, a cell of about twice this size changed local modes by 0.5% on average and 2.6% at most, but for one that relaxed otherwise. A 2×2×2 k-mesh changed those of about 120 defects by 0.2% on average and 3% at most. Harder PAW files at 950 eV changed 115 defects' modes by 0.5% on average and 7% at most. Moving every atom changed three defects' by at most 0.2%. A mode near a band's edge can count as local in one cell and not in another, and one can be missed if it's weakly localised, above all in a gap, or if it lies mostly on a displaced neighbour. Under 1,000 cm⁻¹ HSE06's values, which come from its forces, are now and then rough. ", "definitions": "A local mode here lies outside the perfect crystal's phonon bands (over 1% above their top, or in a gap and 2.5% clear of them), and has at least 30% of its kinetic energy on the light atoms and their neighbours. The defect's other atoms may have modes of their own, which are given apart, and only where they were calculated and lie over 2% above the bands. The point group is that of the atoms within about 3 Å of the defect, to 0.05 Å. Modes that it makes degenerate are given as one, at their mean, since the cell's shape and its k-points can split them, and can lower the point group too. Wavenumbers are harmonic unless they're called anharmonic, and are for each element's commonest isotope. Whether a mode shows in infrared absorption or Raman scattering isn't calculated. A light atom's force constants and own wavenumbers are with every other atom held, along its three principal axes, and aren't lines of a spectrum. Its quartiles are those of the wavenumbers among which its kinetic energy along that axis is shared once all atoms move. Inside the host's bands these are rough, since they rest mostly on the perfect crystal's force constants, and are no sharp lines. A small v is a vacancy.", "notes": ["As r²SCAN relaxed it, a distance about the light atoms changed by 0.95 Å, so this may not be the searched form.", "HSE06 gave no result. Its relaxation stopped with forces of 0.24 eV/Å."], "structure_in_r²SCAN": {"shape": "One Zr lies on a 4-fold site of Al, with 6 N at 2.03 to 2.71 Å. One N lies 0.72 Å from a 4-fold site of N, with 1 N at 1.35 Å, 2 Al at 1.83 to 1.99 Å and 1 Zr at 2.13 Å. Those two atoms are 2.13 Å apart. Of the host's other atoms, these have drawn apart: Al–N from 1.89 to 2.85 Å.", "point_group": "C1, but within 0.15 Å of Cs", "atoms_Å": {"N#1": "0.000 0.000 0.000", "N#2": "-1.348 -0.087 -0.017", "Al#3": "1.146 -1.170 0.823", "Al#4": "-0.654 1.711 0.773", "Zr#5": "-0.667 -0.184 -2.015"}, "largest_force_left_eV/Å": 0.008}, "electrons_in_r²SCAN": {"net_spin_μB": 1, "moments_in_the_atoms'_spheres_μB": {"N#1": 0.28, "N#2": 0.34}, "least_gap_within_one_spin_at_the_k_point_eV": 1.56, "energies_of_other_net_spins_above_it_unrelaxed_eV": {"3 μB": 3.95}}, "top_of_the_host's_phonon_bands_in_r²SCAN": "898 cm⁻¹, from the force constants of a perfect cell of 160 sites. Those lack the long-range field of the longest longitudinal optical waves, which may lie higher, or in a gap. Without that field a gap among the optical bands can also close, and a mode in it then isn't listed.", "local_modes": [{"r²SCAN_wavenumber_cm⁻¹": 1307, "degeneracy": 1, "lies": "45% above the host's phonon bands", "motion": "It mainly stretches N#2–N#1.", "shares_of_its_kinetic_energy": {"N#2": 0.52, "N#1": 0.47}, "moves_for_a_longest_of_1": {"N#1": "0.94 -0.07 0.12", "N#2": "-0.97 -0.19 0.13", "Al#3": "-0.02 0.05 -0.04"}, "changes_of_bonds_with_those_moves": {"N#1–N#2": 1.92, "N#1–Al#3": -0.75, "N#1–Al#4": 0.36, "N#1–Zr#5": 0.42}, "direction_of_N#1's_move": "83° from the c axis", "isotopes_in_r²SCAN": [{"change": "¹⁵N in place of ¹⁴N at N#1", "wavenumber_cm⁻¹": 1287, "shift_cm⁻¹": -20.2}, {"change": "¹⁵N in place of ¹⁴N at N#2", "wavenumber_cm⁻¹": 1285, "shift_cm⁻¹": -22.4}], "by_method_cm⁻¹": {"r²SCAN": 1307, "PBEsol": 1275, "RPBE": 1262}, "methods'_range_as_%_of_their_mean": 3.5}], "light_atoms_in_r²SCAN": [{"atom": "N#1", "neighbours_Å": {"N#2": 1.351, "Al#3": 1.832, "Al#4": 1.988, "Zr#5": 2.131}, "principal_axes": [{"axis": "-0.96 0.13 -0.25", "force_constant_eV/Å²": 50.2, "own_wavenumber_cm⁻¹": 987, "quartiles_cm⁻¹": [500, 820, 1310]}, {"axis": "0.27 0.26 -0.93", "force_constant_eV/Å²": 16.3, "own_wavenumber_cm⁻¹": 562, "quartiles_cm⁻¹": [410, 550, 640]}, {"axis": "0.05 0.96 0.29", "force_constant_eV/Å²": 10.3, "own_wavenumber_cm⁻¹": 448, "quartiles_cm⁻¹": [270, 400, 550]}]}], "bonds_by_method_Å": {"N#1–N#2": {"r²SCAN": 1.351, "PBEsol": 1.356, "RPBE": 1.364}}, "host_crystal": {"primitive_cell_Å": ["3.1071 0.0000 0.0000", "-1.5536 2.6908 0.0000", "0.0000 0.0000 4.9789"], "supercell_matrices": {"72 sites": [[-3, -1, -1], [3, 1, -1], [0, -3, 1]]}}, "run_times": ["r²SCAN relaxation, force constants and local modes, in VASP, in the small cell (73 atoms): 5,085 s on 16 vCPUs (AMD EPYC).", "another method's or cell's relaxation and displacements, in VASP, with no result: 2,749 s on 32 vCPUs (AMD EPYC).", "PBEsol relaxation and displacements, in VASP, in the small cell (73 atoms): 331 s on 16 vCPUs (Intel Xeon).", "RPBE relaxation and displacements, in VASP, in the small cell (73 atoms): 379 s on 16 vCPUs (AMD EPYC).", "r²SCAN single point at another spin, in VASP, in the small cell (73 atoms): 94 s on 16 vCPUs (AMD EPYC)."]}